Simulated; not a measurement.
{"series": "The wires of Nb (bcc) along [100]", "what_changes": "the diameter, and with it the cross-section's shape and any surplus element", "about": "These values are gathered from the members' own records, and the series may have further members that aren't given here. A pair of members is compared in the methods that have both. The methods disagree on it if two put it in opposite orders, each by more than any stated margin, and it's otherwise too close to tell if one is within that margin. Signs are counted likewise. A percentage is null where the mean size is within the margin. Agreement between methods doesn't show that they're right.", "quantities": [{"quantity": "the ballistic conductance per area along [100], in 1/(fΩ m²)", "methods_and_checks": [{"for": ["0.46 nm, of Nb3", "0.65 nm, of Nb6", "0.79 nm, of Nb9", "1.06 nm, of Nb16", "1.32 nm, of Nb25", "1.52 nm, of Nb33"], "about": "Plane-wave DFT in VASP, for perfect, free-standing cuts through the crystal, relaxed in r²SCAN in their shortest repeat, and scaled to each other method's lattice. PBEsol+SOC has spin–orbit coupling. Sizes are nominal. The ballistic conductance counts the open channels at 300 K, and isn't a resistivity. It hasn't been checked against measurements."}, {"for": ["2.05 nm, of Nb60"], "about": "Plane-wave DFT in VASP, for perfect, free-standing cuts through the crystal, relaxed in r²SCAN in their shortest repeat, and scaled to each other method's lattice. Sizes are nominal. The ballistic conductance counts the open channels at 300 K, and isn't a resistivity. It hasn't been checked against measurements."}], "members": [{"member": "0.46 nm, of Nb3", "note": "It has moments in r²SCAN, unlike the bulk in these runs. r²SCAN tends to overestimate a metal's moments, so they may be too large or spurious. The methods differ by over half on the largest moment, which is part of their spread. In r²SCAN two starts ended in different states of the spins, and this is the lowest that we found.", "r²SCAN": 1.15, "PBEsol": 1.8, "RPBE": 1.7, "PBEsol+SOC": 1.79}, {"member": "0.65 nm, of Nb6", "note": "It has moments in r²SCAN, unlike the bulk in these runs. r²SCAN tends to overestimate a metal's moments, so they may be too large or spurious. The methods differ by over half on the largest moment, which is part of their spread. Its moments gain only 5 meV, on few k-points, and weren't checked on denser ones, which removed some such gains in other wires.", "r²SCAN": 1.44, "PBEsol": 1.46, "RPBE": 1.44, "PBEsol+SOC": 1.45}, {"member": "0.79 nm, of Nb9", "note": "It has moments in r²SCAN, unlike the bulk in these runs. r²SCAN tends to overestimate a metal's moments, so they may be too large or spurious. The methods differ by over half on the largest moment, which is part of their spread. In r²SCAN two starts ended in different states of the spins, and this is the lowest that we found. PBEsol's state has some spin, which PBEsol+SOC leaves out, so their difference needn't have the size, or even the sign, of spin–orbit coupling's own effect.", "r²SCAN": 1.23, "PBEsol": 2.44, "RPBE": 1.72, "PBEsol+SOC": 2.4}, {"member": "1.06 nm, of Nb16", "note": "It has moments in r²SCAN, unlike the bulk in these runs. r²SCAN tends to overestimate a metal's moments, so they may be too large or spurious. Only r²SCAN's values are of a state with spin, as the other methods' final runs have none, which is part of their spread. In r²SCAN two starts ended in different states of the spins, and this is the lowest that we found.", "r²SCAN": 0.799, "PBEsol": 1.06, "RPBE": 0.929, "PBEsol+SOC": 1.05}, {"member": "1.32 nm, of Nb25", "note": "It has moments in r²SCAN, unlike the bulk in these runs. r²SCAN tends to overestimate a metal's moments, so they may be too large or spurious. The methods differ by over half on the largest moment, which is part of their spread.", "r²SCAN": 1.42, "PBEsol": 1.82, "RPBE": 1.74, "PBEsol+SOC": 1.76}, {"member": "1.52 nm, of Nb33", "note": "It has moments in r²SCAN, unlike the bulk in these runs. r²SCAN tends to overestimate a metal's moments, so they may be too large or spurious. The methods differ by over half on the largest moment, which is part of their spread. Its moments gain only 7 meV, on few k-points, and weren't checked on denser ones, which removed some such gains in other wires.", "r²SCAN": 1.02, "PBEsol": 1.03, "RPBE": 1.01, "PBEsol+SOC": 1.01}, {"member": "2.05 nm, of Nb60", "r²SCAN": 1.17, "PBEsol": 1.18, "RPBE": 1.15}], "agreement": {"margin": 0.06, "all methods": {"on_each_member's_sign": {"agree": 7, "disagree": 0}, "on_each_pair's_order": {"agree": 12, "disagree": 3, "too_close_to_tell": 6}}, "PBEsol against r²SCAN": {"on_each_member's_sign": {"agree": 7, "disagree": 0}, "on_each_pair's_order": {"agree": 13, "disagree": 3, "too_close_to_tell": 5}, "mean_difference": 0.366, "mean_absolute_difference_as_percent_of_the_mean_size": 31.1, "mean_absolute_difference_in_changes_between_members_as_percent_of_their_mean_size": 187.7}, "RPBE against r²SCAN": {"on_each_member's_sign": {"agree": 7, "disagree": 0}, "on_each_pair's_order": {"agree": 13, "disagree": 2, "too_close_to_tell": 6}, "mean_difference": 0.209, "mean_absolute_difference_as_percent_of_the_mean_size": 18.5, "mean_absolute_difference_in_changes_between_members_as_percent_of_their_mean_size": 108.1}, "PBEsol+SOC against r²SCAN": {"on_each_member's_sign": {"agree": 6, "disagree": 0}, "on_each_pair's_order": {"agree": 9, "disagree": 3, "too_close_to_tell": 3}, "mean_difference": 0.4, "mean_absolute_difference_as_percent_of_the_mean_size": 34.3, "mean_absolute_difference_in_changes_between_members_as_percent_of_their_mean_size": 175.7}}}, {"quantity": "the excess energy over the bulk and any surplus element, for the nominal surface, in J/m²", "methods_and_checks": [{"for": ["0.46 nm, of Nb3", "0.65 nm, of Nb6", "0.79 nm, of Nb9", "1.06 nm, of Nb16", "1.32 nm, of Nb25", "1.52 nm, of Nb33"], "about": "Plane-wave DFT in VASP, for perfect, free-standing cuts through the crystal, relaxed in r²SCAN in their shortest repeat, and scaled to each other method's lattice. PBEsol+SOC has spin–orbit coupling. Sizes are nominal. The ballistic conductance counts the open channels at 300 K, and isn't a resistivity. It hasn't been checked against measurements."}, {"for": ["2.05 nm, of Nb60"], "about": "Plane-wave DFT in VASP, for perfect, free-standing cuts through the crystal, relaxed in r²SCAN in their shortest repeat, and scaled to each other method's lattice. Sizes are nominal. The ballistic conductance counts the open channels at 300 K, and isn't a resistivity. It hasn't been checked against measurements."}], "members": [{"member": "0.46 nm, of Nb3", "note": "It has moments in r²SCAN, unlike the bulk in these runs. r²SCAN tends to overestimate a metal's moments, so they may be too large or spurious. The methods differ by over half on the largest moment, which is part of their spread. In r²SCAN two starts ended in different states of the spins, and this is the lowest that we found.", "r²SCAN": 2.56, "PBEsol": 2.74, "RPBE": 2.21}, {"member": "0.65 nm, of Nb6", "note": "It has moments in r²SCAN, unlike the bulk in these runs. r²SCAN tends to overestimate a metal's moments, so they may be too large or spurious. The methods differ by over half on the largest moment, which is part of their spread. Its moments gain only 5 meV, on few k-points, and weren't checked on denser ones, which removed some such gains in other wires.", "r²SCAN": 2.29, "PBEsol": 2.43, "RPBE": 1.98}, {"member": "0.79 nm, of Nb9", "note": "It has moments in r²SCAN, unlike the bulk in these runs. r²SCAN tends to overestimate a metal's moments, so they may be too large or spurious. The methods differ by over half on the largest moment, which is part of their spread. In r²SCAN two starts ended in different states of the spins, and this is the lowest that we found. PBEsol's state has some spin, which PBEsol+SOC leaves out, so their difference needn't have the size, or even the sign, of spin–orbit coupling's own effect.", "r²SCAN": 2.41, "PBEsol": 2.57, "RPBE": 2.12}, {"member": "1.06 nm, of Nb16", "note": "It has moments in r²SCAN, unlike the bulk in these runs. r²SCAN tends to overestimate a metal's moments, so they may be too large or spurious. Only r²SCAN's values are of a state with spin, as the other methods' final runs have none, which is part of their spread. In r²SCAN two starts ended in different states of the spins, and this is the lowest that we found.", "r²SCAN": 2.3, "PBEsol": 2.45, "RPBE": 2.0}, {"member": "1.32 nm, of Nb25", "note": "It has moments in r²SCAN, unlike the bulk in these runs. r²SCAN tends to overestimate a metal's moments, so they may be too large or spurious. The methods differ by over half on the largest moment, which is part of their spread.", "r²SCAN": 2.36, "PBEsol": 2.5, "RPBE": 2.07}, {"member": "1.52 nm, of Nb33", "note": "It has moments in r²SCAN, unlike the bulk in these runs. r²SCAN tends to overestimate a metal's moments, so they may be too large or spurious. The methods differ by over half on the largest moment, which is part of their spread. Its moments gain only 7 meV, on few k-points, and weren't checked on denser ones, which removed some such gains in other wires.", "r²SCAN": 2.37, "PBEsol": 2.51, "RPBE": 2.07}, {"member": "2.05 nm, of Nb60", "r²SCAN": 2.35, "PBEsol": 2.48, "RPBE": 2.05}], "agreement": {"margin": 0.03, "all methods": {"on_each_member's_sign": {"agree": 7, "disagree": 0}, "on_each_pair's_order": {"agree": 16, "disagree": 0, "too_close_to_tell": 5}}, "PBEsol against r²SCAN": {"on_each_member's_sign": {"agree": 7, "disagree": 0}, "on_each_pair's_order": {"agree": 16, "disagree": 0, "too_close_to_tell": 5}, "mean_difference": 0.149, "mean_absolute_difference_as_percent_of_the_mean_size": 6.2, "mean_absolute_difference_in_changes_between_members_as_percent_of_their_mean_size": 19.0}, "RPBE against r²SCAN": {"on_each_member's_sign": {"agree": 7, "disagree": 0}, "on_each_pair's_order": {"agree": 17, "disagree": 0, "too_close_to_tell": 4}, "mean_difference": -0.306, "mean_absolute_difference_as_percent_of_the_mean_size": 12.9, "mean_absolute_difference_in_changes_between_members_as_percent_of_their_mean_size": 21.0}}}]}